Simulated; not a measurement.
{"series": "Single impacts of Ne at 50 eV on bare Si(100), with buckled dimers (p(2×2)), along the normal", "what_changes": "the aim", "about": "These values are gathered from the members' own records, and the series may have further members that aren't given here. A pair of members is compared in the methods that have both. The methods disagree on it if two put it in opposite orders, each by more than any stated margin, and it's otherwise too close to tell if one is within that margin. Signs are counted likewise. A percentage is null where the mean size is within the margin. Agreement between methods doesn't show that they're right.", "quantities": [{"quantity": "the share of its energy that the projectile takes away, in %", "methods_and_checks": ["Each value is from one trajectory of a neutral atom into a slab at rest, by Born–Oppenheimer dynamics in VASP in the functional that is named. It hasn't been checked against measurements. The periodic cells are small, which can change what leaves and the damage. Such cells were tested against much larger ones with Ar, on a learned potential. Where either cell lost an atom off its top, both lost as many in about 70%. The counts of broken bonds differed by 28% of their mean. Bonds are judged by distance."], "members": [{"member": "a point 0.1 Å from the highest Si atom", "note": "In r²SCAN: The Ne is reflected, and keeps 2.17 eV (4.3% of its energy). Nothing else leaves within 525 fs. Once relaxed, atoms of the slab that have moved by over 1 Å: 11 Si (the deepest began 6.9 Å beneath the host's top), of which 2 took a like atom's place. The furthest move is 4.57 Å. Bonds between its remaining atoms that are broken: 14 Si–Si. New ones: 21 Si–Si (2.30 to 2.69 Å). Its own record lists a doubt.", "r²SCAN": 4.3}, {"member": "point 1 of an evenly scattered sequence", "note": "In r²SCAN: The Ne is still trapped at the end, and once relaxed lies 3.8 Å beneath the host's top, 2.71 Å from the nearest Si. Nothing leaves within 545 fs. Once relaxed, atoms of the slab that have moved by over 1 Å: 14 Si (the deepest began 5.5 Å beneath the host's top), of which 2 took a like atom's place. The furthest move is 5.91 Å. Bonds between its remaining atoms that are broken: 14 Si–Si. New ones: 22 Si–Si (2.27 to 2.74 Å). Its own record lists a doubt.", "r²SCAN": 0.0}]}, {"quantity": "the projectile's greatest depth beneath the host's highest atom, in Å", "methods_and_checks": ["Each value is from one trajectory of a neutral atom into a slab at rest, by Born–Oppenheimer dynamics in VASP in the functional that is named. It hasn't been checked against measurements."], "members": [{"member": "a point 0.1 Å from the highest Si atom", "note": "Its own record lists a doubt.", "r²SCAN": -0.7}, {"member": "point 1 of an evenly scattered sequence", "note": "Its own record lists a doubt.", "r²SCAN": 5.26}]}, {"quantity": "the greatest kinetic energy of any of the slab's atoms, in eV", "methods_and_checks": ["Each value is from one trajectory of a neutral atom into a slab at rest, by Born–Oppenheimer dynamics in VASP in the functional that is named. It hasn't been checked against measurements."], "members": [{"member": "a point 0.1 Å from the highest Si atom", "note": "Its own record lists a doubt.", "r²SCAN": 43.48}, {"member": "point 1 of an evenly scattered sequence", "note": "Its own record lists a doubt.", "r²SCAN": 9.34}]}, {"quantity": "the potential energy at the step with the greatest force on the projectile, in eV", "methods_and_checks": ["Single points in VASP on structures from one r²SCAN trajectory for each member, counted from the slab at rest and the projectile far away. All the methods share those structures, and what an impact leaves is partly chance, so their agreement doesn't make a jump between members a trend. No such energy has been checked against a measurement."], "members": [{"member": "a point 0.1 Å from the highest Si atom", "note": "Its own record lists a doubt.", "r²SCAN": 27.76, "r²SCAN+rVV10": 27.67, "PBEsol": 27.65, "RPBE": 28.89}, {"member": "point 1 of an evenly scattered sequence", "note": "Its own record lists a doubt.", "r²SCAN": 14.59, "r²SCAN+rVV10": 14.51, "PBEsol": 14.33, "RPBE": 15.32}], "agreement": {"margin": 0.2, "all methods": {"on_each_member's_sign": {"agree": 2, "disagree": 0}, "on_each_pair's_order": {"agree": 1, "disagree": 0}}, "r²SCAN+rVV10 against r²SCAN": {"on_each_member's_sign": {"agree": 2, "disagree": 0}, "on_each_pair's_order": {"agree": 1, "disagree": 0}, "mean_difference": -0.085, "mean_absolute_difference_as_percent_of_the_mean_size": 0.4, "mean_absolute_difference_in_changes_between_members_as_percent_of_their_mean_size": 0.1}, "PBEsol against r²SCAN": {"on_each_member's_sign": {"agree": 2, "disagree": 0}, "on_each_pair's_order": {"agree": 1, "disagree": 0}, "mean_difference": -0.185, "mean_absolute_difference_as_percent_of_the_mean_size": 0.9, "mean_absolute_difference_in_changes_between_members_as_percent_of_their_mean_size": 1.1}, "RPBE against r²SCAN": {"on_each_member's_sign": {"agree": 2, "disagree": 0}, "on_each_pair's_order": {"agree": 1, "disagree": 0}, "mean_difference": 0.93, "mean_absolute_difference_as_percent_of_the_mean_size": 4.4, "mean_absolute_difference_in_changes_between_members_as_percent_of_their_mean_size": 3.0}}}, {"quantity": "the lasting energy of the relaxed slab and of all that left it, in eV", "methods_and_checks": ["Single points in VASP on structures from one r²SCAN trajectory for each member, counted from the slab at rest and the projectile far away. All the methods share those structures, and what an impact leaves is partly chance, so their agreement doesn't make a jump between members a trend. No such energy has been checked against a measurement. The periodic cells are small, which can change what leaves and the damage. Such cells were tested against much larger ones with Ar, on a learned potential. Where either cell lost an atom off its top, both lost as many in about 70%. The counts of broken bonds differed by 28% of their mean. Bonds are judged by distance."], "members": [{"member": "a point 0.1 Å from the highest Si atom", "note": "One k-point couples the damage to its periodic images, so each method's value includes +1.31 eV, by which a shifted 2×2 mesh changes r²SCAN's on the same structures. Its own record lists a doubt.", "r²SCAN": 9.6, "r²SCAN+rVV10": 9.46, "PBEsol": 7.59, "RPBE": 8.67}, {"member": "point 1 of an evenly scattered sequence", "note": "One k-point couples the damage to its periodic images, so each method's value includes +1.37 eV, by which a shifted 2×2 mesh changes r²SCAN's on the same structures. Its own record lists a doubt.", "r²SCAN": 9.73, "r²SCAN+rVV10": 9.47, "PBEsol": 7.77, "RPBE": 9.46}], "agreement": {"margin": 0.3, "all methods": {"on_each_member's_sign": {"agree": 2, "disagree": 0}, "on_each_pair's_order": {"agree": 0, "disagree": 0, "too_close_to_tell": 1}}, "r²SCAN+rVV10 against r²SCAN": {"on_each_member's_sign": {"agree": 2, "disagree": 0}, "on_each_pair's_order": {"agree": 0, "disagree": 0, "too_close_to_tell": 1}, "mean_difference": -0.2, "mean_absolute_difference_as_percent_of_the_mean_size": 2.1, "mean_absolute_difference_in_changes_between_members_as_percent_of_their_mean_size": null}, "PBEsol against r²SCAN": {"on_each_member's_sign": {"agree": 2, "disagree": 0}, "on_each_pair's_order": {"agree": 0, "disagree": 0, "too_close_to_tell": 1}, "mean_difference": -1.99, "mean_absolute_difference_as_percent_of_the_mean_size": 20.5, "mean_absolute_difference_in_changes_between_members_as_percent_of_their_mean_size": null}, "RPBE against r²SCAN": {"on_each_member's_sign": {"agree": 2, "disagree": 0}, "on_each_pair's_order": {"agree": 0, "disagree": 0, "too_close_to_tell": 1}, "mean_difference": -0.6, "mean_absolute_difference_as_percent_of_the_mean_size": 6.2, "mean_absolute_difference_in_changes_between_members_as_percent_of_their_mean_size": null}}}]}